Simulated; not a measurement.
{"material": "Pnma Ir₃Si₄(100) on Pm-3m TlBr(100)", "family": "metals on semiconductors and insulators", "design": {"substrate": "TlBr", "film": "Ir3Si4", "fit": 1}, "method": "One abrupt interface between two stoichiometric slabs in vacuum, at 0 K, with the film strained to the substrate. Indices are on the axes of each space group's standard setting. Each crystal was relaxed beforehand in r²SCAN+rVV10 in VASP. The learned potential PET-MAD ranked its faces and endings, and with D3 chose the arrangement, and but for magnetic metals and some other magnets set the film's thinning and inner displacements and each slab's far face, which DFT holds as they are. r²SCAN+rVV10 in our DFT code (PAW, 480 eV, dipole correction) relaxed up to 6 Å on each side of the interface, and the same atoms of each slab alone, for up to three pairs of endings. The values are those of the pair with the highest work of separation less the cost of its two cuts, which is the potential's less what the bare slabs gain in DFT. Band edges are those of the unstrained bulk crystals in HSE06, plus any spin–orbit shift, lined up by the atoms' potentials in each slab's middle, and followed to the interface along any field there. The spin–orbit shifts of TlBr are HSE06's own, on that build. They're how far the whole zone's edges move, against the mean potential, when the coupling is turned on.", "check_against_measurements": {"summary": "The barriers were compared with published measurements on 249 pairs, whatever face was measured and with a pair's two barriers related by its measured gap, and were 0.45 eV off for electrons and 0.53 for holes (root mean square), with the largest misses on wide gaps. Their differences between two substrates under one metal beat predicting none, though for electrons only narrowly without the gaps of over 5 eV, but those between two metals on one substrate didn't: they were 0.44 eV off against 0.38, though 70% of those measured at 0.2 eV or more had the right sign. The works were compared with those of 62 pairs, mostly from liquid drops on ceramics or glass and then raised by 28% (the median by which the solid metals' calculated surface energies exceed their liquids' measured surface tensions), and were 0.76 J/m² too high on average, most of all on nitrides, SiC and diamond, and their differences were worse than predicting none (1.04 against 0.54 J/m²). The dipole is unchecked. Where two metals' barriers were calculated to differ by 0.65 eV or more, the measured difference was typically a third of that, so a ranking of metals is the calculation's, and may not hold in real contacts. The 25 electron barriers that were calculated at 0.6 eV or less, with 1.5 eV or more for holes, were 0.5 eV too low on average. About a fifth of the library was added after this comparison: most of its magnets, ordered alloys and semimetals, every crystal of over 24 atoms, and those with Pr, Nd or a noble gas. Eleven electron barriers with those metals, seven of them Cr's, were then 0.77 eV off, or 0.43 without Cr on BN, which was 2.2 eV too low. Three more were stopped unfinished.", "properties": {"electron barrier": {"bar": "missed, with an error in a change of substrate of 0.63 eV, against a bar of 0.40 and 1.31 for predicting no change", "least_change_taken_as_resolved": "0.65 eV"}, "hole barrier": {"bar": "missed, with an error in a change of substrate of 0.80 eV, against a bar of 0.40 and 1.71 for predicting no change", "least_change_taken_as_resolved": "0.8 eV"}}, "failed": {"a barrier's change between two metals on one substrate": "an error of 0.44 eV, against a bar of 0.40 and 0.38 for predicting no change", "work of separation": "an error in a change of 1.04 J/m², against a bar of 0.45 and 0.54 for predicting no change"}}, "known_limit": "Against measurements of liquid metals on crystals with a gap, this method's works of separation did worse than predicting no change. They are those of ideal, clean faces, and can be many times the measured ones, above all on diamond, SiC and nitrides.", "warnings": ["Only those faces of Ir₃Si₄ that have small cells were tried, so it may have one of lower energy.", "Nothing tests how far the two crystals would react in time, or whether this interface could be grown. Other faces, endings or oxygen contents can give very different values."], "caution": "Some of these results are doubtful; see the notes after them.", "substrate": {"formula": "TlBr", "space_group": "Pm-3m", "lattice_lengths_A": [3.952, 3.952, 3.952], "face": "(100)", "cells_in_the_ending": 2, "outer_planes_before_relaxing": "Tl, Br₂ at 2.0 Å", "on_the_relaxed_bare_face": "each element's outermost atom lies at a depth of 0.0 Å for Tl and 1.5 Å for Br", "hse06_gap_eV": 1.81, "r2scan_rvv10_gap_without_spin_orbit_coupling_eV": 2.19, "spin_orbit_coupling_included": true, "bare_ionisation_energy_eV": 4.98, "bare_electron_affinity_eV": 3.18}, "film": {"formula": "Ir3Si4", "space_group": "Pnma", "lattice_lengths_A": [18.859, 3.691, 5.79], "face": "(100)", "cells_in_the_ending": 1, "outer_planes_before_relaxing": "Si, Ir at 0.3 Å, Ir at 1.5 Å, Si at 1.9 Å", "on_the_relaxed_bare_face": "each element's outermost atom lies at a depth of 0.0 Å for Si and 0.3 Å for Ir", "note": "The lattice lengths are the unstrained crystal's, and the bare levels the strained film's.", "bare_work_function_eV": 4.74}, "fit": "3 cells of Ir₃Si₄(100) on 4 of TlBr(100), with [001] along [011], in 62.5 Å² and 124 atoms; the film is strained by +0.9% and −3.5% in the plane and +0.6% along its normal", "values": {"electron_barrier_eV": 0.13, "hole_barrier_eV": 1.68, "work_of_separation_J_per_m2": 0.77, "shortest_distance_across_A": 2.65, "interface_dipole_eV": 1.43}, "standard_errors": {}, "definitions": {"electron_barrier_eV": "The substrate's conduction edge less the Fermi level.", "hole_barrier_eV": "The Fermi level less the substrate's valence edge.", "work_of_separation_J_per_m2": "The energy to part the interface into two relaxed slabs, with the film still strained.", "shortest_distance_across_A": "The shortest distance between an atom of the substrate and one of the film.", "interface_dipole_eV": "How far joining raises the film's levels against the substrate's, from where a common vacuum level puts them."}, "search": ["the learned potential PET-MAD, with D3's dispersion, relaxed 30 placings of 3 pairs of endings, and has a work of separation of 0.71 J/m² for this one", "TlBr(100) is made neutral by a partly filled outer plane, and ends, before relaxing and in 2 cells of its face, in Tl, Br₂ at 2.0 Å", "Ir₃Si₄ ends, before relaxing and in one cell of its face, in Si, Ir at 0.3 Å, Ir at 1.5 Å, Si at 1.9 Å"], "other_endings": ["in the same DFT with Ir₃Si₄ ending in Si, Ir₂ at 1.0 Å, Si at 1.6 Å, Si at 2.6 Å, which ranks 0.22 J/m² behind: electron barrier 0.67 eV, hole barrier 1.14 eV, dipole +1.04 eV and work of separation 0.57 J/m², with a bare work function of 4.88 eV for Ir₃Si₄ and Ir–Tl nearest across (its joined cell's furthest atom, of Tl, moved 0.55 Å)", "in the same DFT with Ir₃Si₄ ending in Si, Si at 1.0 Å, Ir₂ at 1.6 Å, Si at 2.6 Å, which ranks 0.27 J/m² behind: electron barrier 0.68 eV, hole barrier 1.13 eV, dipole +0.78 eV and work of separation 0.48 J/m², with a bare work function of 4.63 eV for Ir₃Si₄ and Si–Tl nearest across (its joined cell's furthest atom, of Tl, moved 0.53 Å)"], "bonding": "shortest distance across 2.65 Å (Ir–Br, the film's atom first); contacts within 1.17 times their covalent radii and 0.7 Å of both atoms' shortest: Ir–Br 1.6 per nm² at 2.65 Å, Ir–Tl 6.4 per nm² at 2.75–3.31 Å", "structure": {"cell_A": [[3.952, 3.952, 0.0], [-7.905, 7.905, 0.0], [0.0, 0.0, 53.76]], "symbols": "Tl Br Br Tl Tl Br Br Tl Tl Br Br Tl Tl Br Br Tl Tl Br Br Tl Tl Br Br Tl Tl Br Br Tl Tl Br Br Tl Tl Br Br Tl Tl Br Br Tl Si Si Ir Ir Si Si Ir Ir Si Si Si Ir Ir Si Si Si Ir Ir Si Si Ir Ir Si Si Si Ir Ir Si Si Si Ir Ir Si Si Ir Ir Si Si Si Ir Ir Si Si Si Ir Ir Si Si Ir Ir Si Si Si Ir Ir Si Si Si Ir Ir Si Si Ir Ir Si Si Si Ir Ir Si Si Si Ir Ir Si Si Ir Ir Si Si Si Ir Ir Si", "substrate_atoms": 40, "positions_from_the_learned_potential_A": [[-7.89, 7.91, 7.45], [1.98, 1.98, 9.01], [-1.97, 1.97, 9.01], [-7.9, 7.9, 11.29], [-0.0, 3.95, 10.81], [1.98, 1.98, 13.07], [-1.98, 1.98, 13.07], [0.0, 0.0, 15.04], [0.0, 3.95, 15.04], [1.98, 1.98, 17.02], [-1.98, 1.98, 17.02], [0.0, 0.0, 19.0], [0.0, 3.95, 19.0], [1.98, 1.98, 20.97], [-1.98, 1.98, 20.97], [-7.88, 7.92, 23.14], [0.1, 3.88, 22.88], [2.0, 2.01, 24.76], [1.89, 6.01, 24.89], [0.51, 4.1, 26.74], [-3.94, 3.96, 7.45], [-1.97, 5.93, 9.01], [-5.93, 5.93, 9.01], [-3.95, 3.95, 11.29], [-3.95, 7.9, 10.81], [-1.98, 5.93, 13.07], [-5.93, 5.93, 13.07], [-3.95, 3.95, 15.04], [-3.95, 7.9, 15.04], [-1.98, 5.93, 17.02], [-5.93, 5.93, 17.02], [-3.95, 3.95, 19.0], [-3.95, 7.9, 19.0], [-1.98, 5.93, 20.97], [-5.93, 5.93, 20.97], [-3.91, 3.98, 23.01], [-4.03, 8.0, 22.87], [-2.07, 5.83, 26.23], [-1.9, 9.79, 24.9], [-3.82, 8.43, 26.72], [-5.82, 9.99, 46.31], [-1.15, 1.48, 45.36], [-4.63, 11.18, 44.68], [0.45, 3.09, 44.8], [0.93, 0.93, 43.8], [1.62, 4.25, 42.96], [-4.11, 11.7, 41.91], [0.05, 2.68, 41.94], [-5.69, 10.11, 41.34], [-1.22, 1.42, 40.33], [0.58, 3.2, 39.57], [-4.89, 10.9, 39.22], [-0.74, 1.88, 38.02], [-6.22, 9.57, 37.67], [-4.42, 11.37, 36.91], [0.07, 2.66, 35.9], [-5.66, 10.1, 35.3], [2.43, 5.06, 35.28], [-7.26, 8.54, 34.27], [1.31, 3.93, 33.47], [-6.13, 9.66, 32.5], [-1.05, 1.56, 32.46], [-4.55, 11.23, 31.87], [0.23, 2.84, 30.86], [2.38, 4.95, 30.12], [-5.3, 10.49, 29.76], [-0.24, 2.26, 28.65], [-3.96, 11.82, 28.32], [-0.55, 4.72, 46.31], [-3.78, 4.12, 45.36], [0.64, 5.91, 44.68], [-2.19, 5.72, 44.8], [-1.71, 3.56, 43.8], [-1.01, 6.89, 42.96], [1.16, 6.43, 41.91], [-2.59, 5.31, 41.94], [-0.42, 4.85, 41.34], [-3.85, 4.05, 40.33], [-2.05, 5.84, 39.57], [0.38, 5.63, 39.22], [-3.38, 4.51, 38.02], [-0.95, 4.3, 37.67], [0.85, 6.1, 36.91], [-2.57, 5.29, 35.9], [-0.39, 4.83, 35.3], [-0.2, 7.69, 35.28], [-1.99, 3.27, 34.27], [-1.32, 6.57, 33.47], [-0.86, 4.4, 32.48], [-3.68, 4.2, 32.46], [0.73, 5.98, 31.86], [-2.41, 5.48, 30.81], [-0.24, 7.65, 30.09], [0.04, 5.3, 29.73], [-2.9, 5.0, 28.56], [-2.5, 2.72, 28.39], [-3.19, 7.35, 46.31], [-6.42, 6.75, 45.36], [-1.99, 8.54, 44.68], [-4.82, 8.36, 44.8], [-4.34, 6.2, 43.8], [-3.65, 9.52, 42.96], [-1.47, 9.07, 41.91], [-5.22, 7.95, 41.94], [-3.06, 7.48, 41.34], [-6.49, 6.69, 40.33], [-4.69, 8.47, 39.57], [-2.26, 8.27, 39.22], [-6.01, 7.15, 38.02], [-3.58, 6.94, 37.67], [-1.79, 8.73, 36.91], [-5.2, 7.93, 35.9], [-3.03, 7.46, 35.3], [-2.84, 10.33, 35.28], [-4.62, 5.9, 34.27], [-3.95, 9.19, 33.47], [-3.49, 7.03, 32.48], [-6.32, 6.83, 32.47], [-1.9, 8.61, 31.86], [-5.04, 8.12, 30.86], [-2.93, 10.26, 30.12], [-2.59, 7.92, 29.73], [-5.62, 7.64, 28.66], [-5.17, 5.37, 28.38]], "relaxed_positions_A": [[-7.89, 7.91, 7.45], [1.98, 1.98, 9.01], [-1.97, 1.97, 9.01], [-7.9, 7.9, 11.29], [-0.0, 3.95, 10.81], [1.98, 1.98, 13.07], [-1.98, 1.98, 13.07], [0.0, 0.0, 15.04], [0.0, 3.95, 15.04], [1.98, 1.98, 17.02], [-1.98, 1.98, 17.02], [0.0, 0.0, 19.0], [0.0, 3.95, 19.0], [1.98, 1.98, 20.97], [-1.98, 1.98, 20.97], [-7.9, 7.9, 23.12], [0.06, 3.88, 22.87], [1.98, 1.98, 24.71], [1.81, 5.97, 24.85], [0.51, 4.05, 26.71], [-3.94, 3.96, 7.45], [-1.97, 5.93, 9.01], [-5.93, 5.93, 9.01], [-3.95, 3.95, 11.29], [-3.95, 7.9, 10.81], [-1.98, 5.93, 13.07], [-5.93, 5.93, 13.07], [-3.95, 3.95, 15.04], [-3.95, 7.9, 15.04], [-1.98, 5.93, 17.02], [-5.93, 5.93, 17.02], [-3.95, 3.95, 19.0], [-3.95, 7.9, 19.0], [-1.98, 5.93, 20.97], [-5.93, 5.93, 20.97], [-3.92, 3.98, 22.98], [-4.02, 7.96, 22.87], [-2.02, 5.87, 26.23], [-1.93, 9.71, 24.85], [-3.84, 8.41, 26.71], [-5.81, 10.0, 46.35], [-1.13, 1.5, 45.39], [-4.61, 11.19, 44.72], [0.47, 3.1, 44.84], [0.94, 0.95, 43.83], [1.64, 4.27, 43.0], [-4.09, 11.72, 41.94], [0.06, 2.7, 41.98], [-5.67, 10.13, 41.38], [-1.2, 1.43, 40.37], [0.6, 3.22, 39.61], [-4.87, 10.92, 39.25], [-0.72, 1.89, 38.05], [-6.2, 9.59, 37.7], [-4.41, 11.38, 36.94], [0.09, 2.68, 35.94], [-5.64, 10.12, 35.34], [2.45, 5.08, 35.31], [-7.24, 8.55, 34.31], [1.32, 3.95, 33.5], [-6.12, 9.68, 32.52], [-1.06, 1.56, 32.47], [-4.55, 11.24, 31.87], [0.24, 2.85, 30.88], [2.39, 4.97, 30.12], [-5.28, 10.51, 29.77], [-0.21, 2.27, 28.67], [-3.96, 11.84, 28.31], [-0.54, 4.73, 46.35], [-3.77, 4.13, 45.39], [0.66, 5.92, 44.72], [-2.17, 5.74, 44.84], [-1.69, 3.58, 43.83], [-1.0, 6.9, 43.0], [1.18, 6.45, 41.94], [-2.57, 5.33, 41.98], [-0.4, 4.86, 41.38], [-3.83, 4.07, 40.37], [-2.04, 5.85, 39.61], [0.4, 5.65, 39.25], [-3.36, 4.53, 38.05], [-0.93, 4.32, 37.7], [0.86, 6.11, 36.94], [-2.55, 5.31, 35.94], [-0.37, 4.85, 35.34], [-0.19, 7.71, 35.31], [-1.97, 3.28, 34.31], [-1.3, 6.59, 33.49], [-0.84, 4.41, 32.49], [-3.69, 4.2, 32.46], [0.73, 5.99, 31.85], [-2.4, 5.49, 30.82], [-0.23, 7.66, 30.07], [0.06, 5.31, 29.73], [-2.86, 5.03, 28.59], [-2.47, 2.74, 28.38], [-3.17, 7.37, 46.35], [-6.4, 6.77, 45.39], [-1.98, 8.56, 44.72], [-4.8, 8.37, 44.84], [-4.33, 6.22, 43.83], [-3.63, 9.54, 43.0], [-1.45, 9.09, 41.94], [-5.21, 7.97, 41.98], [-3.04, 7.5, 41.38], [-6.47, 6.7, 40.37], [-4.67, 8.49, 39.61], [-2.24, 8.29, 39.25], [-5.99, 7.16, 38.05], [-3.56, 6.96, 37.7], [-1.77, 8.75, 36.94], [-5.18, 7.95, 35.94], [-3.01, 7.48, 35.34], [-2.82, 10.35, 35.31], [-4.6, 5.92, 34.31], [-3.94, 9.21, 33.5], [-3.47, 7.04, 32.49], [-6.33, 6.83, 32.47], [-1.9, 8.61, 31.85], [-5.04, 8.12, 30.87], [-2.92, 10.28, 30.12], [-2.58, 7.94, 29.73], [-5.62, 7.68, 28.67], [-5.14, 5.41, 28.38]], "largest_force_eV_per_A": 0.016}, "notes_on_the_results": {"warnings": ["TlBr's bare levels, and so the dipole, are those of its partly filled plane, and may be far from a real surface's. So may the line-up, where the crystals hardly bond.", "The joined cell has rearranged, moving an atom of Br in TlBr by 1.3 Å, and another search could end elsewhere.", "The comparison with measurements had no search of the whole zone, and took every spin–orbit shift from r²SCAN, so it doesn't test how the edges of TlBr are found here."]}, "run_times": ["structure search with the learned potential PET-MAD and D3 (124 atoms): 234 s on 16 vCPUs (AMD EPYC).", "r²SCAN+rVV10 potentials and edges of a bulk crystal in our DFT code (2 atoms): 5 s on 16 vCPUs (Intel Xeon).", "HSE06 band edges of a bulk crystal in our DFT code (2 atoms): 5 s on 16 vCPUs (AMD EPYC).", "r²SCAN+rVV10 relaxation of a slab in our DFT code, 7 runs (40 to 124 atoms): 81 to 800 s each on 16 vCPUs (Intel Xeon).", "r²SCAN+rVV10 single point of a slab in our DFT code, 3 runs (124 atoms): 191 to 240 s each on 60 vCPUs (AMD EPYC, Intel Xeon).", "r²SCAN+rVV10 single point of a slab in our DFT code, 4 runs (40 to 84 atoms): 63 to 388 s each on 16 vCPUs (AMD EPYC, Intel Xeon).", "HSE06 band edges of TlBr, at listed points and over the zone, in our DFT code (2 atoms): 7 s on 16 vCPUs (AMD EPYC).", "HSE06 band edges of TlBr over the zone, without and with spin–orbit coupling, each started from r²SCAN, in our DFT code (2 atoms): 58 s on 16 vCPUs (Intel Xeon)."]}